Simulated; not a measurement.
{"material": "I-42d ZnSnAs₂(100) on Fm-3m SnF₃(100)", "family": "junctions of semiconductors and insulators", "design": {"substrate": "SnF3", "film": "ZnSnAs2", "fit": 1}, "method": "One abrupt interface between two stoichiometric slabs in vacuum, at 0 K, with the film strained to the substrate. Indices are on the axes of each space group's standard setting. Each crystal was relaxed beforehand in r²SCAN+rVV10 in VASP. The learned potential PET-MAD ranked its faces and endings, and with D3 chose the arrangement, and but for magnetic metals and some other magnets set the film's thinning and inner displacements and each slab's far face, which DFT holds as they are. r²SCAN+rVV10 in our DFT code (PAW, 480 eV, dipole correction) relaxed up to 6 Å on each side of the interface, and the same atoms of each slab alone, for up to three pairs of endings. The values are those of the pair with the highest work of separation less the cost of its two cuts, which is the potential's less what the bare slabs gain in DFT. Band edges are those of the unstrained bulk crystals in HSE06, plus any spin–orbit shift from r²SCAN in VASP, lined up by the atoms' potentials in each slab's middle, and followed to the interface along any field there.", "check_against_measurements": {"summary": "The valence offsets were compared with published measurements on 103 pairs, whatever face was measured, and the conduction offsets on 40, many of them derived from measured gaps. They were 0.91 and 0.93 eV off (root mean square). Half of the valence offsets were within 0.38 eV, but 19 missed by over 1 eV, and the worst by 3.9 eV. Sorted afterwards, those with a face that is said to be made neutral by a partly filled plane, or with a warning of a field, did no better than predicting no change, and those with a gap of over 6 eV were about 1.2 eV off. The work and the dipole are unchecked. About a fifth of the library was added after this comparison: most of its magnets, ordered alloys and semimetals, every crystal of over 24 atoms, and those with Pr, Nd or a noble gas.", "properties": {"valence offset": {"bar": "missed, with a mean error in a change of 0.92 eV, against a bar of 0.35 and 1.76 for predicting no change", "least_change_taken_as_resolved": "0.95 eV"}, "conduction offset": {"bar": "missed, with a mean error in a change of 0.70 eV, against a bar of 0.35 and 1.42 for predicting no change", "least_change_taken_as_resolved": "0.95 eV"}}}, "warnings": ["Nothing tests how far the two crystals would react in time, or whether this interface could be grown. Other faces, endings or oxygen contents can give very different values."], "caution": "Some of these results are doubtful; see the notes after them.", "substrate": {"formula": "SnF3", "space_group": "Fm-3m", "lattice_lengths_A": [8.683, 8.683, 8.683], "face": "(100)", "cells_in_the_ending": 1, "outer_planes_before_relaxing": "F, Sn₂F₄ at 2.0 Å", "on_the_relaxed_bare_face": "each element's outermost atom lies at a depth of 0.0 Å for F and 1.7 Å for Sn", "hse06_gap_eV": 3.97, "r2scan_rvv10_gap_without_spin_orbit_coupling_eV": 3.2, "spin_orbit_coupling_included": true, "bare_ionisation_energy_eV": 8.16, "bare_electron_affinity_eV": 4.19}, "film": {"formula": "ZnSnAs2", "space_group": "I-42d", "lattice_lengths_A": [5.851, 5.851, 11.709], "face": "(100)", "cells_in_the_ending": 1, "outer_planes_before_relaxing": "As₂, Zn₂Sn₂ at 1.6 Å, As₄ at 3.1 Å (the cut goes through a plane of As₄, and leaves it partly filled, with As₂)", "on_the_relaxed_bare_face": "each element's outermost atom lies at a depth of 0.0 Å for As, 1.5 Å for Sn and 1.6 Å for Zn", "note": "The lattice lengths are the unstrained crystal's, and the bare levels the strained film's.", "hse06_gap_eV": 0.64, "r2scan_rvv10_gap_without_spin_orbit_coupling_eV": 0.35, "spin_orbit_coupling_included": true, "bare_ionisation_energy_eV": 5.04, "bare_electron_affinity_eV": 4.4}, "fit": "1 cell of ZnSnAs₂(100) on 2 of SnF₃(100), with [010] along [011], in 75.4 Å² and 144 atoms; the film is strained by +4.9% and +4.9% in the plane and −5.2% along its normal", "values": {"valence_offset_eV": 2.49, "conduction_offset_eV": -0.83, "work_of_separation_J_per_m2": 0.39, "shortest_distance_across_A": 2.0, "interface_dipole_eV": -0.62, "alignment": "straddling (type I), with the lower conduction edge in ZnSnAs₂ and the higher valence edge in ZnSnAs₂"}, "standard_errors": {}, "definitions": {"valence_offset_eV": "The film's valence edge less the substrate's.", "conduction_offset_eV": "The film's conduction edge less the substrate's.", "work_of_separation_J_per_m2": "The energy to part the interface into two relaxed slabs, with the film still strained.", "shortest_distance_across_A": "The shortest distance between an atom of the substrate and one of the film.", "interface_dipole_eV": "How far joining raises the film's levels against the substrate's, from where a common vacuum level puts them."}, "search": ["the learned potential PET-MAD, with D3's dispersion, relaxed 32 placings of 2 pairs of endings, and has a work of separation of 0.40 J/m² for this one", "SnF₃ ends, before relaxing and in one cell of its face, in F, Sn₂F₄ at 2.0 Å", "ZnSnAs₂ ends, before relaxing and in one cell of its face, in As₂, Zn₂Sn₂ at 1.6 Å, As₄ at 3.1 Å (the cut goes through a plane of As₄, and leaves it partly filled, with As₂)"], "other_endings": ["in the same DFT with ZnSnAs₂ ending in ZnSn, As₄ at 1.5 Å, Zn₂Sn₂ at 2.9 Å (the cut goes through a plane of Zn₂Sn₂, and leaves it partly filled, with ZnSn), which ranks 0.03 J/m² behind: valence offset +2.45 eV, conduction offset −0.88 eV, dipole −1.17 eV and work of separation 0.38 J/m², with a bare ionisation energy of 4.54 eV for ZnSnAs₂ and Sn–F nearest across (its joined cell's furthest atom, of Sn, moved 1.27 Å; less sure, for a rearranged joined cell)"], "bonding": "shortest distance across 2.00 Å (Zn–F, the film's atom first); contacts within 1.17 times their covalent radii and 0.7 Å of both atoms' shortest: Zn–F 1.3 per nm² at 2.00 Å, As–Sn 2.7 per nm² at 2.79–2.88 Å", "structure": {"cell_A": [[6.14, 0.0, 0.0], [0.0, 12.279, 0.0], [0.0, 0.0, 57.6]], "symbols": "F Sn Sn F F F F F F Sn Sn F F F F F F Sn Sn F F F F F F Sn Sn F F F F F F Sn Sn F F F F F F Sn Sn F F F F F F Sn Sn F F F F F F Sn Sn F F F F F F Sn Sn F F F F F F Sn Sn F F F F F As As Zn Zn Sn Sn As As As As Zn Zn Sn Sn As As As As Zn Zn Sn Sn As As As As Zn Zn Sn Sn As As As As Zn Zn Sn Sn As As As As Zn Zn Sn Sn As As As As Zn Zn Sn Sn As As As As Zn Zn Sn Sn As As", "substrate_atoms": 80, "positions_from_the_learned_potential_A": [[6.09, 6.34, 7.16], [6.13, 11.93, 8.99], [3.08, 2.63, 8.85], [4.72, 1.02, 9.49], [1.42, 4.4, 8.78], [4.71, 4.39, 8.82], [1.4, 1.03, 9.46], [0.01, 11.43, 10.92], [3.07, 3.05, 10.99], [3.07, 3.07, 13.02], [6.14, 0.0, 13.02], [1.67, 4.47, 13.02], [4.47, 1.67, 13.02], [1.67, 1.67, 13.02], [4.47, 4.47, 13.02], [3.07, 3.07, 15.0], [6.14, 0.0, 15.38], [0.0, 0.0, 17.36], [3.07, 3.07, 17.36], [4.74, 1.4, 17.36], [1.4, 4.74, 17.36], [4.74, 4.74, 17.36], [1.4, 1.4, 17.36], [0.0, 0.0, 19.34], [3.07, 3.07, 19.72], [3.07, 3.07, 21.7], [0.0, 0.0, 21.7], [1.67, 4.47, 21.7], [4.47, 1.67, 21.7], [1.67, 1.67, 21.7], [4.47, 4.47, 21.7], [3.08, 3.04, 23.74], [0.25, 0.92, 23.81], [0.13, 0.31, 25.66], [3.03, 3.37, 25.94], [4.92, 1.72, 25.97], [0.96, 4.08, 25.31], [4.51, 5.03, 25.24], [1.73, 1.47, 25.98], [0.11, 12.17, 27.58], [6.09, 0.2, 7.16], [6.13, 5.79, 8.99], [3.08, 8.77, 8.85], [4.72, 7.16, 9.49], [1.42, 10.54, 8.78], [4.71, 10.53, 8.82], [1.4, 7.17, 9.46], [0.01, 5.29, 10.92], [3.07, 9.19, 10.99], [3.07, 9.21, 13.02], [6.14, 6.14, 13.02], [1.67, 10.61, 13.02], [4.47, 7.81, 13.02], [1.67, 7.81, 13.02], [4.47, 10.61, 13.02], [3.07, 9.21, 15.0], [6.14, 6.14, 15.38], [0.0, 6.14, 17.36], [3.07, 9.21, 17.36], [4.74, 7.54, 17.36], [1.4, 10.88, 17.36], [4.74, 10.88, 17.36], [1.4, 7.54, 17.36], [0.0, 6.14, 19.34], [3.07, 9.21, 19.72], [3.07, 9.21, 21.7], [0.0, 6.14, 21.7], [1.67, 10.61, 21.7], [4.47, 7.81, 21.7], [1.67, 7.81, 21.7], [4.47, 10.61, 21.7], [3.03, 9.24, 23.66], [0.45, 6.65, 24.43], [0.05, 5.7, 26.11], [3.15, 9.68, 25.95], [5.29, 7.18, 26.99], [1.52, 11.14, 25.29], [4.9, 11.26, 25.15], [1.77, 5.97, 27.0], [5.62, 4.47, 27.69], [4.83, 5.05, 50.37], [0.5, 3.35, 50.44], [2.55, 10.18, 48.06], [5.96, 1.74, 48.76], [2.62, 4.24, 48.91], [6.12, 7.19, 49.24], [0.96, 11.91, 47.7], [4.15, 8.52, 47.56], [4.13, 2.61, 47.43], [1.12, 5.72, 47.29], [5.69, 4.17, 46.12], [2.6, 7.19, 46.08], [5.62, 10.24, 46.12], [2.58, 1.05, 46.06], [4.14, 5.68, 44.86], [0.95, 2.61, 44.71], [1.19, 8.75, 44.71], [4.14, 11.82, 44.56], [2.6, 10.28, 43.33], [5.67, 1.08, 43.33], [2.6, 4.15, 43.33], [5.67, 7.21, 43.33], [1.07, 11.82, 42.09], [4.02, 8.75, 41.94], [4.26, 2.61, 41.94], [1.07, 5.68, 41.78], [5.67, 4.14, 40.55], [2.6, 7.22, 40.55], [5.67, 10.29, 40.55], [2.6, 1.07, 40.56], [4.14, 5.68, 39.32], [0.95, 2.61, 39.17], [1.19, 8.75, 39.16], [4.14, 11.82, 39.01], [2.6, 10.28, 37.78], [5.67, 1.08, 37.78], [2.6, 4.15, 37.78], [5.67, 7.21, 37.78], [1.07, 11.82, 36.55], [4.02, 8.75, 36.39], [4.26, 2.61, 36.39], [1.07, 5.68, 36.24], [5.67, 4.14, 35.01], [2.6, 7.22, 35.01], [5.67, 10.29, 35.01], [2.6, 1.07, 35.01], [4.14, 5.68, 33.77], [0.95, 2.61, 33.62], [1.19, 8.75, 33.62], [4.14, 11.82, 33.47], [2.58, 10.3, 32.23], [5.63, 1.12, 32.26], [2.67, 4.1, 32.19], [5.73, 7.15, 32.29], [0.98, 11.9, 31.11], [4.12, 8.67, 30.94], [4.2, 2.48, 30.73], [1.12, 5.67, 30.64], [5.65, 4.1, 29.63], [2.32, 7.62, 29.72], [5.57, 10.4, 29.57], [2.07, 1.26, 29.24], [1.54, 9.37, 28.26], [3.29, 11.21, 28.3]], "relaxed_positions_A": [[6.09, 6.34, 7.16], [6.13, 11.93, 8.99], [3.08, 2.63, 8.85], [4.72, 1.02, 9.49], [1.42, 4.4, 8.78], [4.71, 4.39, 8.82], [1.4, 1.03, 9.46], [0.01, 11.43, 10.92], [3.07, 3.05, 10.99], [3.07, 3.07, 13.02], [6.14, 0.0, 13.02], [1.67, 4.47, 13.02], [4.47, 1.67, 13.02], [1.67, 1.67, 13.02], [4.47, 4.47, 13.02], [3.07, 3.07, 15.0], [6.14, 0.0, 15.38], [0.0, 0.0, 17.36], [3.07, 3.07, 17.36], [4.74, 1.4, 17.36], [1.4, 4.74, 17.36], [4.74, 4.74, 17.36], [1.4, 1.4, 17.36], [0.0, 0.0, 19.34], [3.07, 3.07, 19.72], [3.07, 3.07, 21.7], [0.0, 0.0, 21.7], [1.67, 4.47, 21.7], [4.47, 1.67, 21.7], [1.67, 1.67, 21.7], [4.47, 4.47, 21.7], [3.09, 3.05, 23.73], [0.25, 0.86, 23.79], [0.15, 0.29, 25.67], [3.03, 3.36, 25.93], [4.93, 1.71, 25.93], [0.99, 4.07, 25.3], [4.52, 4.99, 25.21], [1.74, 1.46, 25.94], [0.12, 12.19, 27.58], [6.09, 0.2, 7.16], [6.13, 5.79, 8.99], [3.08, 8.77, 8.85], [4.72, 7.16, 9.49], [1.42, 10.54, 8.78], [4.71, 10.53, 8.82], [1.4, 7.17, 9.46], [0.01, 5.29, 10.92], [3.07, 9.19, 10.99], [3.07, 9.21, 13.02], [6.14, 6.14, 13.02], [1.67, 10.61, 13.02], [4.47, 7.81, 13.02], [1.67, 7.81, 13.02], [4.47, 10.61, 13.02], [3.07, 9.21, 15.0], [6.14, 6.14, 15.38], [0.0, 6.14, 17.36], [3.07, 9.21, 17.36], [4.74, 7.54, 17.36], [1.4, 10.88, 17.36], [4.74, 10.88, 17.36], [1.4, 7.54, 17.36], [0.0, 6.14, 19.34], [3.07, 9.21, 19.72], [3.07, 9.21, 21.7], [0.0, 6.14, 21.7], [1.67, 10.61, 21.7], [4.47, 7.81, 21.7], [1.67, 7.81, 21.7], [4.47, 10.61, 21.7], [3.02, 9.24, 23.65], [0.42, 6.59, 24.37], [0.05, 5.69, 26.08], [3.19, 9.69, 25.94], [5.29, 7.18, 26.92], [1.54, 11.13, 25.32], [4.91, 11.26, 25.15], [1.76, 5.97, 26.96], [5.62, 4.48, 27.66], [4.83, 5.05, 50.36], [0.49, 3.35, 50.43], [2.55, 10.18, 48.05], [5.96, 1.74, 48.75], [2.62, 4.23, 48.9], [6.12, 7.19, 49.23], [0.95, 11.91, 47.69], [4.15, 8.52, 47.56], [4.13, 2.61, 47.42], [1.11, 5.72, 47.29], [5.69, 4.16, 46.11], [2.6, 7.19, 46.07], [5.61, 10.24, 46.11], [2.58, 1.05, 46.05], [4.13, 5.68, 44.86], [0.94, 2.61, 44.7], [1.18, 8.75, 44.7], [4.13, 11.82, 44.55], [2.6, 10.28, 43.32], [5.67, 1.08, 43.32], [2.6, 4.15, 43.32], [5.67, 7.2, 43.32], [1.06, 11.82, 42.08], [4.01, 8.75, 41.93], [4.25, 2.61, 41.93], [1.06, 5.68, 41.78], [5.67, 4.14, 40.54], [2.6, 7.22, 40.55], [5.67, 10.29, 40.55], [2.6, 1.07, 40.55], [4.13, 5.68, 39.31], [0.94, 2.61, 39.16], [1.18, 8.75, 39.16], [4.13, 11.82, 39.0], [2.6, 10.28, 37.77], [5.67, 1.08, 37.77], [2.6, 4.15, 37.77], [5.67, 7.2, 37.77], [1.06, 11.82, 36.54], [4.01, 8.75, 36.39], [4.25, 2.61, 36.38], [1.06, 5.68, 36.23], [5.67, 4.14, 35.0], [2.6, 7.22, 35.0], [5.67, 10.29, 35.0], [2.6, 1.07, 35.0], [4.13, 5.68, 33.77], [0.94, 2.61, 33.61], [1.18, 8.75, 33.61], [4.13, 11.82, 33.46], [2.56, 10.31, 32.21], [5.6, 1.15, 32.25], [2.67, 4.1, 32.19], [5.73, 7.14, 32.27], [0.96, 11.91, 31.1], [4.12, 8.67, 30.95], [4.18, 2.5, 30.7], [1.12, 5.68, 30.62], [5.65, 4.1, 29.62], [2.32, 7.62, 29.71], [5.55, 10.41, 29.57], [2.06, 1.25, 29.23], [1.52, 9.36, 28.26], [3.28, 11.19, 28.29]], "largest_force_eV_per_A": 0.07}, "notes_on_the_results": {"known_limit": "Our DFT code often warns that a k-mesh, which is shifted off Γ, lacks the crystal's symmetry. For 107 bulk crystals with that warning, the HSE06 gaps were within 0.1 eV of VASP's. Its effect on the slabs is untested. ", "warnings": ["ZnSnAs₂'s bare levels, and so the dipole, are those of its partly filled plane, and may be far from a real surface's. So may the line-up, where the crystals hardly bond.", "The joined cell has rearranged, moving an atom of F in SnF₃ by 1.8 Å, and another search could end elsewhere."]}, "run_times": ["structure search with the learned potential PET-MAD and D3 (144 atoms): 745 s on 16 vCPUs (AMD EPYC).", "r²SCAN+rVV10 potentials and edges of a bulk crystal in our DFT code, 2 runs (8 atoms): 5 to 6 s each on 16 vCPUs (AMD EPYC).", "HSE06 band edges of a bulk crystal in our DFT code, 2 runs (8 atoms): 7 to 9 s each on 16 vCPUs (AMD EPYC).", "r²SCAN+rVV10 relaxation of a slab in our DFT code, 5 runs (64 to 144 atoms): 81 to 2,402 s each on 16 vCPUs (AMD EPYC, Intel Xeon).", "r²SCAN+rVV10 single point of a slab in our DFT code, 5 runs (64 to 144 atoms): 59 to 238 s each on 16 vCPUs (AMD EPYC, Intel Xeon)."]}